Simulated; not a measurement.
{"property": "energy of slip along a plane", "host": "NiSi2", "host_structure": "fluorite-type", "slip": "slip by 1/2[1 -1 0] on (1 1 1)", "condition": "+3% of normal strain", "series": ["The slip by 1/2[1 -1 0] on (1 1 1) in fluorite-type NiSi2, by normal strain"], "definition": "It's the generalised stacking-fault energy: the excess over the perfect crystal, for each unit of area, as the crystal above a plane slips on that below. Its highest value is the unstable fault energy, and isn't a dislocation's Peierls barrier. On the straight path the atoms and the cell relax only along the normal. Its second half mirrors its first. On the free path they also relax sideways, at right angles to the vector. No atom relaxes along the vector, and the plane keeps its smallest cell, so a lower route may exist. Where the plane has unlike gaps between its layers of atoms, the curve is for one of them, which the structure shows. The strain lies along the normal, with the plane's lattice held. Every functional's energy is at r²SCAN's constant normal stress, and counts the work done against that, which is most of the strain's effect, so their agreement on it says little.", "method": "r²SCAN, with plane waves and PAW, in a leaning periodic cell of 21 atoms with no vacuum, and one slip plane in its 22 Å. The learned potential PET-MAD mapped 143 shifts, up to 1.3 Å to either side of the straight path, in the unstrained neutral crystal. Its lowest route gave the free path's starts. The plane waves faded out smoothly about a cutoff of 480 eV, with Gaussian smearing of 0.2 eV, and energies are taken to zero width. It was relaxed on 15×15×3 k-points, and its energy is on 21×21×4. The DFT code's search for lower electronic states ran on each final structure, and included magnetic ones. PBEsol, RPBE and LDA repeated the highest points as single points on r²SCAN's structures, at 360, 360 and 360 eV. The structures were scaled by 1.001 for PBEsol, 1.017 for RPBE and 0.993 for LDA, which brings the pure host to that functional's own volume. There is no spin–orbit coupling, and no vibration or temperature. Neighbours are listed out to 2.85 Å, or to 1.22 times the nearest one's distance if that is more.", "known_errors": "The energy of slip hasn't been checked against measurements. Cells half as long again moved six curves' tops by 0.3% on average. A search on a wider grid, with about four times the points, found no lower unbroken path for any of 20 curves drawn at random. The effect of strain or of carriers hasn't been checked against measurements.", "doubts": ["Some of these results are doubtful; see the notes after them."], "geometry_r2SCAN": {"vector_in_the_printed_cells_ang": [1.904, -3.298, 0.0], "its_length_ang": 3.809, "gap_between_the_atomic_planes_ang": 1.556}, "straight_path": {"highest_energy_mJ_per_m2": {"r2SCAN": 647, "PBEsol": 677, "RPBE": 542, "LDA": 682}, "agreement": "The methods agree on the sign. They span 140, or 22% of their mean size.", "its_share_of_the_vector": 0.29, "steepest_slope_r2SCAN_GPa": 10.27, "curve_r2SCAN": {"share_of_the_vector": [0.071, 0.143, 0.214, 0.286, 0.357, 0.429, 0.5], "energy_mJ_per_m2": [77.5, 297, 557, 647, 621, 578, 559], "restoring_stress_GPa": [5.61, 9.99, 7.58, 0.26, -1.6, -1.26, 0.0], "expansion_along_the_normal_ang": [0.0, 0.02, 0.16, 0.43, 0.61, 0.7, 0.72], "shortest_distance_across_the_plane_ang": ["Ni–Si 2.41", "Si–Si 2.41", "Si–Si 2.40", "Si–Si 2.50", "Si–Si 2.58", "Si–Si 2.60", "Si–Si 2.61"]}, "at_the_highest_point_r2SCAN": {"on_the_coarser_mesh_mJ_per_m2": 646, "nearest_inequivalent_atoms": [{"element": "Ni", "height_ang": -5.05, "neighbours_ang": "3 Si at 2.337, 3 Si at 2.353, 1 Si at 2.359, 1 Si at 2.432", "bader_charge_e": -0.9}, {"element": "Si", "height_ang": -4.22, "neighbours_ang": "1 Ni at 2.301, 3 Ni at 2.353, 3 Si at 2.716, 3 Si at 2.737", "bader_charge_e": 0.5}, {"element": "Si", "height_ang": -2.62, "neighbours_ang": "3 Ni at 2.310, 1 Ni at 2.432, 3 Si at 2.705, 3 Si at 2.716", "bader_charge_e": 0.51}, {"element": "Ni", "height_ang": -1.92, "neighbours_ang": "1 Si at 2.301, 3 Si at 2.310, 3 Si at 2.364", "bader_charge_e": -0.83}, {"element": "Si", "height_ang": -1.05, "neighbours_ang": "3 Ni at 2.364, 1 Si at 2.500, 3 Si at 2.705", "bader_charge_e": 0.27}], "cell_ang": [[3.809, 0.0, 0.0], [1.904, 3.298, 0.0], [-1.36, 0.157, 22.854]], "atoms_ang": ["Si 1.904 3.298 0.530", "Ni 1.904 1.099 1.345", "Si 3.809 2.199 2.164", "Si 1.904 1.099 3.732", "Ni 3.809 2.199 4.524", "Si 1.904 3.298 5.362", "Si 3.809 2.199 6.956", "Ni 1.904 3.298 7.663", "Si 1.904 1.099 8.532", "Si 2.448 2.356 10.624", "Ni 2.448 0.157 11.493", "Si 0.544 1.257 12.200", "Si 2.448 0.157 13.794", "Ni 0.544 1.257 14.633", "Si 2.448 2.356 15.424", "Si 0.544 1.257 16.992", "Ni 2.448 2.356 17.811", "Si 2.448 0.157 18.626", "Si 2.448 2.356 20.188", "Ni 2.448 0.157 21.005", "Si 0.544 1.257 21.823"]}}, "free_path": {"highest_energy_mJ_per_m2": {"r2SCAN": 437, "PBEsol": 530, "RPBE": 384, "LDA": 522}, "agreement": "The methods agree on the sign. They span 146, or 31% of their mean size.", "its_share_of_the_vector": 0.21, "curve_r2SCAN": {"share_of_the_vector": [0.071, 0.143, 0.214, 0.286, 0.357, 0.429, 0.5, 0.571, 0.643, 0.714, 0.786, 0.857, 0.929], "energy_mJ_per_m2": [76.7, 290, 437, 252, 93.9, -6.6, -40.9, -6.6, 93.9, 252, 437, 290, 76.7], "restoring_stress_GPa": [5.49, 9.69, -6.01, -6.63, -4.83, -2.49, 0.0, 2.49, 4.83, 6.63, 6.01, -9.69, -5.49], "expansion_along_the_normal_ang": [-0.01, 0.02, 0.49, 0.64, 0.71, 0.74, 0.75, 0.74, 0.71, 0.64, 0.49, 0.02, -0.01], "move_to_the_side_ang": [-0.01, -0.05, -0.77, -0.97, -1.05, -1.09, -1.1, -1.09, -1.05, -0.97, -0.77, -0.05, -0.01], "shortest_distance_across_the_plane_ang": ["Si–Ni 2.41", "Si–Si 2.42", "Si–Si 2.47", "Si–Si 2.48", "Si–Si 2.47", "Si–Si 2.45", "Si–Si 2.45", "Si–Si 2.45", "Si–Si 2.47", "Si–Si 2.48", "Si–Si 2.47", "Si–Si 2.42", "Si–Ni 2.41"]}, "at_the_highest_point_r2SCAN": {"on_the_coarser_mesh_mJ_per_m2": 436, "nearest_inequivalent_atoms": [{"element": "Ni", "height_ang": -5.09, "neighbours_ang": "3 Si at 2.336, 3 Si at 2.351, 1 Si at 2.358, 1 Si at 2.439", "bader_charge_e": -0.91}, {"element": "Si", "height_ang": -4.26, "neighbours_ang": "1 Ni at 2.296, 3 Ni at 2.351, 2 Si at 2.720, 4 Si at 2.732", "bader_charge_e": 0.5}, {"element": "Si", "height_ang": -2.65, "neighbours_ang": "2 Ni at 2.301, 1 Ni at 2.310, 1 Ni at 2.439, 3 Si at 2.692, 2 Si at 2.720, 1 Si at 2.732", "bader_charge_e": 0.52}, {"element": "Ni", "height_ang": -1.96, "neighbours_ang": "1 Si at 2.296, 2 Si at 2.301, 1 Si at 2.310, 1 Si at 2.355, 2 Si at 2.366", "bader_charge_e": -0.86}, {"element": "Si", "height_ang": -1.1, "neighbours_ang": "1 Ni at 2.355, 2 Ni at 2.366, 1 Si at 2.474, 3 Si at 2.692", "bader_charge_e": 0.29}], "cell_ang": [[3.809, 0.0, 0.0], [1.904, 3.298, 0.0], [-2.166, 0.006, 22.915]], "atoms_ang": ["Si 2.286 3.519 0.496", "Ni 2.287 1.320 1.310", "Si 4.191 2.420 2.127", "Si 2.285 1.319 3.697", "Ni 4.189 2.418 4.485", "Si 2.285 3.518 5.317", "Si 4.180 2.414 6.925", "Ni 2.281 3.516 7.613", "Si 2.274 1.313 8.477", "Si 2.039 2.434 10.670", "Ni 2.032 0.231 11.534", "Si 0.133 1.333 12.222", "Si 2.028 0.228 13.830", "Ni 0.124 1.328 14.662", "Si 2.028 2.427 15.451", "Si 0.122 1.327 17.020", "Ni 2.026 2.426 17.837", "Si 2.026 0.227 18.652", "Si 2.026 2.426 20.214", "Ni 2.026 0.227 21.031", "Si 0.121 1.326 21.848"]}}, "perfect_crystal_r2SCAN": {"space_group": "Fm-3m (225)", "unstrained_cell_to_which_the_indices_refer": {"a_ang": 5.386, "b_ang": 5.386, "c_ang": 5.386, "alpha": 90.0, "beta": 90.0, "gamma": 90.0}, "bulk_modulus_at_fixed_shape_and_sites_GPa": 162, "stress_xx_yy_zz_GPa_tension_positive": [2.8, 2.8, 7.6], "atoms": [{"element": "Si", "neighbours_ang": "3 Ni at 2.348, 1 Ni at 2.380, 3 Si at 2.694, 3 Si at 2.747", "bader_charge_e": 0.44}, {"element": "Ni", "neighbours_ang": "6 Si at 2.348, 2 Si at 2.380", "bader_charge_e": -0.87}]}, "notes_on_the_results": {"doubts": ["The free path has a cusp or a jump between two of its points, so its true top may lie between them."]}, "run_times": ["r²SCAN relaxation of the perfect crystal, in the DFT code (3 atoms): 17 s on 8 vCPUs (AMD EPYC).", "a search of paths of slip on the learned potential PET-MAD (12 atoms): 30 s on 16 vCPUs (Intel Xeon).", "r²SCAN single points of the perfect crystal, in the DFT code (21 atoms): 558 s on 8 vCPUs (AMD EPYC 9755).", "r²SCAN relaxations and single points along a slip, in the DFT code, 8 runs (21 atoms): 671 to 1,496 s each on 16 vCPUs (AMD EPYC 9755, Intel Xeon 6975P-C, Intel Xeon Platinum 8259CL).", "r²SCAN relaxations and single points along a slip, in the DFT code, in which at least one calculation stopped for want of memory, 13 runs (21 atoms): 1,082 to 3,985 s each on 16 vCPUs (AMD EPYC 9755, Intel Xeon 6975P-C, Intel Xeon Platinum 8259CL, Intel Xeon Platinum 8488C).", "PBEsol search for the perfect crystal's volume, in the DFT code (3 atoms): 7 s on 8 vCPUs (AMD EPYC).", "PBEsol single points on r²SCAN's structures, in the DFT code (21 atoms): 901 s on 16 vCPUs (AMD EPYC 9755).", "RPBE search for the perfect crystal's volume, in the DFT code (3 atoms): 8 s on 8 vCPUs (AMD EPYC).", "RPBE single points on r²SCAN's structures, in the DFT code (21 atoms): 32 s on one H100.", "LDA search for the perfect crystal's volume, in the DFT code (3 atoms): 5 s on 8 vCPUs (AMD EPYC).", "LDA single points on r²SCAN's structures, in the DFT code (21 atoms): 28 s on one H100."]}